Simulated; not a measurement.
{"formula": "Ra3GaN3", "space_group": "P6_3/m", "property": "plasma frequency and Fermi velocity", "method": {"name": "r²SCAN+rVV10", "program": "The DFT code and BoltzTraP2 26.3.1", "known_error": "In our tests on 28 metals, its plasma frequencies missed the measured ones by 13% in the median and were mostly too high, most of all in the magnets Fe and FeSn, at 1.7 and 2.6 times the measured."}, "notes": ["BoltzTraP2 interpolated the bands from 189 irreducible k-points. The sums over the Fermi surface are at 300 K, without spin–orbit coupling. The plasma frequency is Drude's, unscreened. All electrons are taken to have one mean free path λ, which isn't calculated. Correlations that make electrons heavier are left out.", "The remaining notes are on the crystal's structure and ground state.", "Nearly all the compounds of Ra from which the hull is built are copies of like elements' compounds, so a missing competing phase is likelier than usual."], "caution": "Some of these results are doubtful; see the notes after them.", "structure": {"cell": {"a": 8.234, "c": 5.846}, "sites": [["Ra", "6h", 0.3593, 0.0675, 0.25], ["Ga", "2c", "1/3", "2/3", 0.25], ["N", "6h", 0.1119, 0.6854, 0.25]], "relaxed_in": "r²SCAN+rVV10", "starting_structure": "a guess, made by putting other elements into another crystal's structure, with its cell estimated from like compounds, by learned potentials and a fit to DFT's volumes"}, "values": {"plasma_frequency_eV": 0.34, "rms_fermi_velocity_1e5_m_per_s": 2.54, "resistivity_times_mean_free_path_1e-16_ohm_m2": null, "lowest_plasma_frequency_eV": 0.27, "highest_plasma_frequency_eV": 0.37, "resistivity_times_mean_free_path_along_best_axis_1e-16_ohm_m2": null, "resistivity_times_mean_free_path_along_worst_axis_1e-16_ohm_m2": null}, "ground_state": {"method": "r²SCAN+rVV10", "program": "dft", "energy_above_hull_meV_per_atom": 0, "magnetic_order": "none"}, "notes_on_the_results": {"notes": ["The plasma frequency is 0.37 eV in the ab plane and 0.27 along c, with a root mean square of 0.34. On their own k-mesh, these sums have 0.017 states per eV and atom at the Fermi level.", "The resistivity times λ is 1600 × 10⁻¹⁶ Ω m² in the ab plane and 1300 along c, with a harmonic mean of 1500. A product of over 999 isn't given as a value, since it is only rough, and the k-mesh's noise can make it far too low.", "In this method it has few carriers, whose number rests on a slight overlap of the bands, so these figures are only rough.", "The remaining notes are on the crystal's structure and ground state.", "The ground state's bands, in r²SCAN+rVV10, touch or overlap only slightly, and that functional can close a real gap.", "Spin–orbit coupling takes the ground state's density of states at the Fermi level from 0.02 to 0.00 per eV per atom."]}, "run_times": {"this_property": ["r²SCAN+rVV10 single point with band energies, 5 runs (14 atoms, 175 k-points): from 20 s (bands at 40 k-points) to 83 s (bands at 320 k-points) on 16 vCPUs (Intel Xeon), summing to 3.8 min.", "BoltzTraP2, band interpolation and Boltzmann transport, 3 runs (14 atoms, 7 bands): from 2 s (40 irreducible k-points) to 2 s (189 irreducible k-points) on 4 vCPUs, summing to 6 s.", "Together these used 62 vCPU-minutes."]}}